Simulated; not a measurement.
{"formula": "Sc9Se2", "space_group": "Cmc2_1", "property": "magnetic ground state among collinear orders", "method": {"name": "r²SCAN", "program": "dft", "known_error": "On metals with no moment on V to Ni or in an f shell in our tests, it told rightly whether a magnet has a net moment or is an antiferromagnet in 4 of 7, gave moments to 7 of 18 that have no magnetic order, and made weak magnets' moments several times too large. Its competing phases and elements may have used any of our builds. Put on one zero, their energies agreed within 0.13 meV per atom in nine of ten, but about one magnetic run in fifty ended in another state."}, "notes": ["The moments are spins alone, and a site's is that within a sphere whose radius is about 0.4 of its atom's shortest bond.", "A label such as Sc1 counts that element's sites, in the structure's order.", "The polarisation is averaged over about 0.1 eV."], "caution": "Some of these results are doubtful; see the notes after them.", "values": {"magnetic_order": "ferrimagnetic", "kind_of_order_is_decided_in_this_method": false, "net_moment_μB_per_formula_unit": 0.11, "magnetisation_T": 0.005, "site_moments_μB": {"Sc1": 0.17, "Sc2": 0.1, "Sc3": -0.03, "Sc4": -0.12, "Sc6": -0.07, "Sc7": -0.07, "Sc8": 0.06, "Sc9": 0.08, "Sc10": -0.05, "Sc11": 0.2, "Sc12": -0.18, "Sc13": -0.25, "Sc14": 0.27}, "spin_polarisation_at_fermi_level_percent": 5, "list_of_orders": [{"order": "spins opposed in none of the Sc1–Sc13 pairs at 3.43 Å, all of the Sc12–Sc14 pairs at 3.72 Å, none of the Sc11–Sc12 pairs at 3.94 Å, all of the Sc1–Sc12 pairs at 5.42 Å and all of the Sc1–Sc14 pairs at 5.74 Å", "energy_meV_per_magnetic_atom": -0.7}, {"order": "spins opposed in all of the Sc1–Sc13 pairs at 3.43 Å and none of the Sc1–Sc14 pairs at 5.74 Å (0.2 μB on only 54% of the Sc)", "energy_meV_per_magnetic_atom": 0}, {"order": "spins opposed in all of the Sc1–Sc13 pairs at 3.43 Å, all of the Sc12–Sc14 pairs at 3.72 Å, none of the Sc11–Sc12 pairs at 3.94 Å, none of the Sc1–Sc12 pairs at 5.42 Å and all of the Sc1–Sc14 pairs at 5.74 Å", "energy_meV_per_magnetic_atom": 0.6}]}, "structure": {"cell": {"a": 7.475, "b": 15.398, "c": 16.959}, "sites": [["Sc", "4a", 0, 0.008, 0], ["Sc", "4a", 0, 0.0668, 0.197], ["Sc", "4a", 0, 0.1366, 0.7622], ["Sc", "4a", 0, 0.1825, 0.369], ["Sc", "4a", 0, 0.2318, 0.577], ["Sc", "4a", 0, 0.2601, 0.0665], ["Sc", "4a", 0, 0.3251, 0.8617], ["Sc", "4a", 0, 0.388, 0.3008], ["Sc", "4a", 0, 0.4233, 0.7034], ["Sc", "4a", 0, 0.4805, 0.4892], ["Sc", "8b", 0.2198, 0.0146, 0.3419], ["Sc", "8b", 0.2181, 0.2353, 0.2239], ["Sc", "8b", 0.2188, 0.422, 0.1397], ["Sc", "8b", 0.2245, 0.1702, 0.9241], ["Se", "8b", 0.249, 0.3813, 0.5848], ["Se", "8b", 0.2487, 0.368, 0.9807]], "relaxed_in": "r²SCAN", "starting_structure": "a guess, made by putting other elements into another crystal's structure, and relaxing or resizing it with learned potentials"}, "ground_state": {"method": "r²SCAN", "program": "dft", "energy_above_hull_meV_per_atom": 45}, "notes_on_the_results": {"notes": ["By their coarse meshes of k-points, the list's energies can be several meV off.", "The magnetic order is undecided, since the lowest states are too close to rank with confidence. One of them has a net moment of 0.4 μB per formula unit, and the values are for another. Spins are parallel out to 3.36 Å, and opposed in all of the Sc1–Sc13 pairs at 3.43 Å and in all of the Sc12–Sc14 pairs at 3.72 Å. The pairs that Se bridges at over 140° are Sc–Se–Sc at 5.74 Å (142°), all parallel. DFT often gives a metal weak moments that the real one lacks, so this one's may not be real.", "No state is clearly lower than this one, of those found from 74 collinear starts. The list's distances and energies, per magnetic atom, are from rougher runs with fewer k-points, on the structure relaxed from parallel spins. The order that ends lowest has all of Sc1–Sc13 at 3.43 Å, all of Sc12–Sc14 at 3.72 Å, all of Sc11–Sc12 at 3.94 Å, all of Sc1–Sc12 at 5.42 Å and none of Sc1–Sc14 at 5.74 Å opposed. With the two compared states relaxed and with the full k-points, the lowest of them lies 0.6 meV per magnetic atom below this state, which is too little to count. Some spins of a parallel start turned over by themselves, so there is no relaxed parallel state to compare with. One of the rougher runs did end with its spins parallel, at +7.2 on the list's scale. The list leaves out further states, from +1.6 up. The atoms that count as magnetic here are half of the Sc."]}}